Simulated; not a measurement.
{"material": "I4/mmm K₂MgH₄(001) on P4₂/mnm TiO₂(100)", "family": "junctions of semiconductors and insulators", "design": {"substrate": "TiO2", "film": "K2MgH4", "fit": 1}, "method": "One abrupt interface between two stoichiometric slabs in vacuum, at 0 K, with the film strained to the substrate. Indices are on the axes of each space group's standard setting. Each crystal was relaxed beforehand in r²SCAN+rVV10 in VASP. The learned potential PET-MAD ranked its faces and endings, and with D3 chose the arrangement, and but for magnetic metals and some other magnets set the film's thinning and inner displacements and each slab's far face, which DFT holds as they are. r²SCAN+rVV10 in our DFT code (PAW, 480 eV, dipole correction) relaxed up to 6 Å on each side of the interface, and the same atoms of each slab alone, for up to three pairs of endings. The values are those of the pair with the highest work of separation less the cost of its two cuts, which is the potential's less what the bare slabs gain in DFT. Band edges are those of the unstrained bulk crystals in HSE06, plus any spin–orbit shift from r²SCAN in VASP, lined up by the atoms' potentials in each slab's middle, and followed to the interface along any field there.", "check_against_measurements": {"summary": "The valence offsets were compared with published measurements on 103 pairs, whatever face was measured, and the conduction offsets on 40, many of them derived from measured gaps. They were 0.91 and 0.93 eV off (root mean square). Half of the valence offsets were within 0.38 eV, but 19 missed by over 1 eV, and the worst by 3.9 eV. Sorted afterwards, those with a face that is said to be made neutral by a partly filled plane, or with a warning of a field, did no better than predicting no change, and those with a gap of over 6 eV were about 1.2 eV off. The work and the dipole are unchecked. About a fifth of the library was added after this comparison: most of its magnets, ordered alloys and semimetals, every crystal of over 24 atoms, and those with Pr, Nd or a noble gas.", "properties": {"valence offset": {"bar": "missed, with a mean error in a change of 0.92 eV, against a bar of 0.35 and 1.76 for predicting no change", "least_change_taken_as_resolved": "0.95 eV"}, "conduction offset": {"bar": "missed, with a mean error in a change of 0.70 eV, against a bar of 0.35 and 1.42 for predicting no change", "least_change_taken_as_resolved": "0.95 eV"}}}, "known_limit": "Our DFT code often warns that a k-mesh, which is shifted off Γ, lacks the crystal's symmetry. For 107 bulk crystals with that warning, the HSE06 gaps were within 0.1 eV of VASP's. Its effect on the slabs is untested.", "warnings": ["Nothing tests how far the two crystals would react in time, or whether this interface could be grown. Other faces, endings or oxygen contents can give very different values."], "caution": "Some of these results are doubtful; see the notes after them.", "substrate": {"formula": "TiO2", "space_group": "P4_2/mnm", "lattice_lengths_A": [4.587, 4.587, 2.957], "face": "(100)", "cells_in_the_ending": 1, "outer_planes_before_relaxing": "O, Ti at 0.9 Å, O at 1.8 Å, O at 2.3 Å", "on_the_relaxed_bare_face": "each element's outermost atom lies at a depth of 0.0 Å for O and 1.0 Å for Ti", "hse06_gap_eV": 3.37, "r2scan_rvv10_gap_without_spin_orbit_coupling_eV": 2.21, "spin_orbit_coupling_included": false, "bare_ionisation_energy_eV": 8.38, "bare_electron_affinity_eV": 5.0}, "film": {"formula": "K2MgH4", "space_group": "I4/mmm", "lattice_lengths_A": [3.986, 3.986, 13.451], "face": "(001)", "cells_in_the_ending": 1, "outer_planes_before_relaxing": "KH, MgH₂ at 2.0 Å", "on_the_relaxed_bare_face": "each element's outermost atom lies at a depth of 0.0 Å for H, 0.1 Å for K and 2.0 Å for Mg", "note": "The lattice lengths are the unstrained crystal's, and the bare levels the strained film's.", "hse06_gap_eV": 4.6, "r2scan_rvv10_gap_without_spin_orbit_coupling_eV": 4.06, "spin_orbit_coupling_included": false, "bare_ionisation_energy_eV": 4.08, "bare_electron_affinity_eV": -0.53}, "fit": "5 cells of K₂MgH₄(001) on 6 of TiO₂(100), with [120] along [001], in 81.4 Å² and 249 atoms; the film is strained by +2.9% and −0.5% in the plane and −0.4% along its normal", "values": {"valence_offset_eV": 2.52, "conduction_offset_eV": 3.75, "work_of_separation_J_per_m2": 0.28, "shortest_distance_across_A": 2.73, "interface_dipole_eV": -1.78, "alignment": "staggered (type II), with the lower conduction edge in TiO₂ and the higher valence edge in K₂MgH₄"}, "standard_errors": {"valence_offset_eV": 0.2, "conduction_offset_eV": 0.2, "interface_dipole_eV": 0.2}, "definitions": {"valence_offset_eV": "The film's valence edge less the substrate's.", "conduction_offset_eV": "The film's conduction edge less the substrate's.", "work_of_separation_J_per_m2": "The energy to part the interface into two relaxed slabs, with the film still strained.", "shortest_distance_across_A": "The shortest distance between an atom of the substrate and one of the film.", "interface_dipole_eV": "How far joining raises the film's levels against the substrate's, from where a common vacuum level puts them.", "standard_errors": "Rough allowances for tied endings, a field in a slab, charge in r²SCAN's bands or a semimetal's gap on the k-mesh. They aren't statistical, and leave out the method's own error."}, "search": ["the learned potential PET-MAD, with D3's dispersion, relaxed 32 placings, and has a work of separation of 0.58 J/m² for this one", "TiO₂ ends, before relaxing and in one cell of its face, in O, Ti at 0.9 Å, O at 1.8 Å, O at 2.3 Å", "K₂MgH₄ ends, before relaxing and in one cell of its face, in KH, MgH₂ at 2.0 Å"], "other_endings": [], "bonding": "shortest distance across 2.73 Å (K–O, the film's atom first); contacts within 1.17 times their covalent radii and 0.7 Å of both atoms' shortest: K–O 6.1 per nm² at 2.73–3.07 Å, K–Ti 1.2 per nm² at 3.68 Å", "structure": {"cell_A": [[8.872, 0.0, 0.0], [0.0, 9.175, 0.0], [0.0, 0.0, 51.2]], "symbols": "O Ti O O Ti O O Ti O O Ti O O Ti O O Ti O O Ti O O Ti O O Ti O O Ti O O Ti O O Ti O O Ti O O Ti O O Ti O O Ti O O Ti O O Ti O O Ti O O Ti O O Ti O O Ti O O Ti O O Ti O O Ti O O Ti O O Ti O O Ti O O Ti O O Ti O O Ti O O Ti O O Ti O O Ti O O Ti O O Ti O O Ti O O Ti O O Ti O O Ti O O Ti O O Ti O O Ti O O Ti O O Ti O O Ti O O Ti O O Ti O H K Mg H H K H H K Mg H H K H H K Mg H H K H H K Mg H H K H H K Mg H H K H H K Mg H H K H H K Mg H H K H H K Mg H H K H H K Mg H H K H H K Mg H H K H H K Mg H H K H H K Mg H H K H H K Mg H H K H H K Mg H H K H H K Mg H H K H", "substrate_atoms": 144, "positions_from_the_learned_potential_A": [[8.87, 1.71, 6.58], [1.48, 2.21, 7.55], [0.0, 3.41, 8.34], [1.48, 1.0, 8.92], [8.86, 9.14, 9.8], [1.48, 3.74, 10.69], [0.0, 1.45, 11.2], [1.48, 2.29, 12.11], [0.0, 3.19, 13.01], [1.48, 0.9, 13.5], [0.0, 0.0, 14.4], [1.48, 3.69, 15.3], [0.0, 1.4, 15.8], [1.48, 2.29, 16.7], [0.0, 3.19, 17.59], [1.48, 0.9, 18.09], [0.0, 0.0, 18.99], [1.48, 3.76, 19.93], [8.86, 1.46, 20.42], [1.48, 2.27, 21.28], [0.0, 3.31, 22.2], [1.47, 1.12, 22.74], [0.0, 9.12, 23.54], [1.45, 4.11, 24.58], [8.87, 6.3, 6.58], [1.48, 6.8, 7.55], [0.0, 8.0, 8.34], [1.48, 5.59, 8.92], [8.86, 4.55, 9.8], [1.48, 8.33, 10.69], [0.0, 6.04, 11.2], [1.48, 6.88, 12.11], [0.0, 7.78, 13.01], [1.48, 5.49, 13.5], [0.0, 4.59, 14.4], [1.48, 8.28, 15.3], [0.0, 5.98, 15.8], [1.48, 6.88, 16.7], [0.0, 7.78, 17.59], [1.48, 5.49, 18.09], [0.0, 4.59, 18.99], [1.48, 8.35, 19.93], [8.87, 6.04, 20.43], [1.49, 6.87, 21.28], [0.01, 7.89, 22.22], [1.48, 5.71, 22.76], [8.87, 4.55, 23.51], [1.5, 8.75, 24.6], [2.96, 1.71, 6.58], [4.43, 2.21, 7.55], [2.96, 3.41, 8.34], [4.44, 1.0, 8.92], [2.95, 9.14, 9.8], [4.44, 3.74, 10.69], [2.96, 1.45, 11.2], [4.44, 2.29, 12.11], [2.96, 3.19, 13.01], [4.44, 0.9, 13.5], [2.96, 0.0, 14.4], [4.44, 3.69, 15.3], [2.96, 1.4, 15.8], [4.44, 2.29, 16.7], [2.96, 3.19, 17.59], [4.44, 0.9, 18.09], [2.96, 0.0, 18.99], [4.44, 3.75, 19.94], [2.97, 1.46, 20.43], [4.44, 2.29, 21.3], [2.95, 3.3, 22.23], [4.43, 1.14, 22.81], [2.97, 9.12, 23.52], [4.44, 4.08, 24.59], [2.96, 6.3, 6.58], [4.43, 6.8, 7.55], [2.96, 8.0, 8.34], [4.44, 5.59, 8.92], [2.95, 4.55, 9.8], [4.44, 8.33, 10.69], [2.96, 6.04, 11.2], [4.44, 6.88, 12.11], [2.96, 7.78, 13.01], [4.44, 5.49, 13.5], [2.96, 4.59, 14.4], [4.44, 8.28, 15.3], [2.96, 5.98, 15.8], [4.44, 6.88, 16.7], [2.96, 7.78, 17.59], [4.44, 5.49, 18.09], [2.96, 4.59, 18.99], [4.44, 8.34, 19.93], [2.96, 6.04, 20.42], [4.44, 6.86, 21.28], [2.95, 7.89, 22.2], [4.43, 5.72, 22.78], [2.95, 4.52, 23.55], [4.44, 8.56, 24.53], [5.91, 1.71, 6.58], [7.39, 2.21, 7.55], [5.92, 3.41, 8.34], [7.39, 1.0, 8.92], [5.91, 9.14, 9.8], [7.39, 3.74, 10.69], [5.92, 1.45, 11.2], [7.39, 2.29, 12.11], [5.91, 3.19, 13.01], [7.39, 0.9, 13.5], [5.91, 0.0, 14.4], [7.39, 3.69, 15.3], [5.91, 1.4, 15.8], [7.39, 2.29, 16.7], [5.91, 3.19, 17.59], [7.39, 0.9, 18.09], [5.91, 0.0, 18.99], [7.39, 3.75, 19.93], [5.91, 1.45, 20.45], [7.39, 2.28, 21.3], [5.92, 3.31, 22.23], [7.41, 1.12, 22.78], [5.91, 9.1, 23.53], [7.41, 4.1, 24.59], [5.91, 6.3, 6.58], [7.39, 6.8, 7.55], [5.92, 8.0, 8.34], [7.39, 5.59, 8.92], [5.91, 4.55, 9.8], [7.39, 8.33, 10.69], [5.92, 6.04, 11.2], [7.39, 6.88, 12.11], [5.91, 7.78, 13.01], [7.39, 5.49, 13.5], [5.91, 4.59, 14.4], [7.39, 8.28, 15.3], [5.91, 5.98, 15.8], [7.39, 6.88, 16.7], [5.91, 7.78, 17.59], [7.39, 5.49, 18.09], [5.91, 4.59, 18.99], [7.39, 8.34, 19.93], [5.92, 6.04, 20.43], [7.4, 6.87, 21.28], [5.91, 7.89, 22.19], [7.38, 5.72, 22.77], [5.92, 4.55, 23.55], [7.39, 8.64, 24.56], [7.97, 2.0, 44.62], [7.09, 8.42, 44.58], [7.98, 2.01, 42.65], [6.2, 1.09, 42.64], [8.87, 0.17, 42.64], [7.09, 8.42, 40.73], [7.98, 2.01, 40.66], [7.09, 8.43, 37.97], [7.98, 2.01, 37.92], [7.09, 8.43, 35.98], [8.87, 0.17, 35.98], [6.2, 1.09, 35.98], [7.98, 2.01, 34.04], [7.09, 8.43, 33.99], [7.98, 2.01, 31.34], [7.09, 8.42, 31.16], [7.97, 1.99, 29.27], [6.21, 1.08, 29.41], [8.87, 0.15, 29.37], [7.1, 8.4, 27.27], [6.18, 5.7, 27.36], [0.88, 7.51, 44.62], [8.86, 4.75, 44.58], [0.88, 7.51, 42.65], [7.98, 6.59, 42.64], [1.77, 5.68, 42.64], [8.86, 4.75, 40.73], [0.88, 7.51, 40.66], [8.87, 4.76, 37.97], [0.88, 7.51, 37.92], [8.87, 4.76, 35.98], [1.77, 5.67, 35.98], [7.98, 6.59, 35.98], [0.88, 7.51, 34.04], [8.87, 4.76, 33.99], [0.88, 7.51, 31.34], [8.86, 4.74, 31.15], [0.88, 7.48, 29.29], [7.97, 6.58, 29.39], [1.77, 5.66, 29.39], [0.01, 4.65, 27.17], [7.98, 1.94, 27.37], [4.43, 0.17, 44.62], [3.54, 6.59, 44.58], [4.43, 0.17, 42.65], [2.66, 8.43, 42.64], [5.32, 7.51, 42.64], [3.54, 6.59, 40.73], [4.43, 0.17, 40.66], [3.54, 6.6, 37.97], [4.43, 0.17, 37.92], [3.54, 6.59, 35.98], [5.32, 7.51, 35.98], [2.65, 8.43, 35.98], [4.43, 0.17, 34.04], [3.54, 6.59, 33.99], [4.43, 0.17, 31.35], [3.55, 6.59, 31.15], [4.44, 0.2, 29.3], [2.65, 8.43, 29.37], [5.31, 7.52, 29.36], [3.55, 6.7, 27.18], [2.67, 3.82, 27.42], [6.2, 5.67, 44.62], [5.32, 2.92, 44.58], [6.2, 5.68, 42.65], [4.43, 4.76, 42.64], [7.1, 3.84, 42.64], [5.31, 2.92, 40.73], [6.2, 5.68, 40.66], [5.32, 2.93, 37.97], [6.21, 5.68, 37.92], [5.32, 2.92, 35.98], [7.09, 3.84, 35.98], [4.43, 4.76, 35.98], [6.21, 5.68, 34.04], [5.32, 2.92, 33.99], [6.21, 5.67, 31.34], [5.32, 2.93, 31.15], [6.2, 5.67, 29.26], [4.44, 4.76, 29.39], [7.09, 3.83, 29.33], [5.31, 2.99, 27.12], [4.43, 0.24, 27.42], [2.65, 3.84, 44.62], [1.77, 1.08, 44.58], [2.66, 3.84, 42.65], [0.88, 2.92, 42.64], [3.55, 2.01, 42.64], [1.76, 1.08, 40.73], [2.65, 3.84, 40.66], [1.77, 1.09, 37.97], [2.66, 3.84, 37.92], [1.77, 1.09, 35.98], [3.54, 2.0, 35.98], [0.88, 2.92, 35.98], [2.66, 3.84, 34.04], [1.77, 1.09, 33.99], [2.65, 3.84, 31.35], [1.76, 1.08, 31.15], [2.67, 3.84, 29.29], [0.87, 2.91, 29.37], [3.54, 2.01, 29.41], [1.75, 1.04, 27.26], [0.87, 7.44, 27.41]], "relaxed_positions_A": [[8.87, 1.71, 6.58], [1.48, 2.21, 7.55], [0.0, 3.41, 8.34], [1.48, 1.0, 8.92], [8.86, 9.14, 9.8], [1.48, 3.74, 10.69], [0.0, 1.45, 11.2], [1.48, 2.29, 12.11], [0.0, 3.19, 13.01], [1.48, 0.9, 13.5], [0.0, 0.0, 14.4], [1.48, 3.69, 15.3], [0.0, 1.4, 15.8], [1.48, 2.29, 16.7], [0.0, 3.19, 17.59], [1.48, 0.9, 18.09], [0.0, 0.0, 18.99], [1.48, 3.73, 19.9], [8.86, 1.44, 20.41], [1.48, 2.27, 21.28], [0.0, 3.3, 22.19], [1.47, 1.1, 22.73], [-0.0, 9.12, 23.55], [1.45, 4.07, 24.57], [8.87, 6.3, 6.58], [1.48, 6.8, 7.55], [0.0, 8.0, 8.34], [1.48, 5.59, 8.92], [8.86, 4.55, 9.8], [1.48, 8.33, 10.69], [0.0, 6.04, 11.2], [1.48, 6.88, 12.11], [0.0, 7.78, 13.01], [1.48, 5.49, 13.5], [0.0, 4.59, 14.4], [1.48, 8.28, 15.3], [0.0, 5.98, 15.8], [1.48, 6.88, 16.7], [0.0, 7.78, 17.59], [1.48, 5.49, 18.09], [0.0, 4.59, 18.99], [1.48, 8.32, 19.91], [8.87, 6.03, 20.42], [1.48, 6.87, 21.3], [0.01, 7.88, 22.21], [1.49, 5.69, 22.76], [8.87, 4.53, 23.52], [1.49, 8.73, 24.6], [2.96, 1.71, 6.58], [4.43, 2.21, 7.55], [2.96, 3.41, 8.34], [4.44, 1.0, 8.92], [2.95, 9.14, 9.8], [4.44, 3.74, 10.69], [2.96, 1.45, 11.2], [4.44, 2.29, 12.11], [2.96, 3.19, 13.01], [4.44, 0.9, 13.5], [2.96, 0.0, 14.4], [4.44, 3.69, 15.3], [2.96, 1.4, 15.8], [4.44, 2.29, 16.7], [2.96, 3.19, 17.59], [4.44, 0.9, 18.09], [2.96, 0.0, 18.99], [4.44, 3.73, 19.92], [2.97, 1.44, 20.42], [4.44, 2.29, 21.31], [2.95, 3.3, 22.21], [4.44, 1.12, 22.81], [2.97, 9.11, 23.53], [4.44, 4.04, 24.57], [2.96, 6.3, 6.58], [4.43, 6.8, 7.55], [2.96, 8.0, 8.34], [4.44, 5.59, 8.92], [2.95, 4.55, 9.8], [4.44, 8.33, 10.69], [2.96, 6.04, 11.2], [4.44, 6.88, 12.11], [2.96, 7.78, 13.01], [4.44, 5.49, 13.5], [2.96, 4.59, 14.4], [4.44, 8.28, 15.3], [2.96, 5.98, 15.8], [4.44, 6.88, 16.7], [2.96, 7.78, 17.59], [4.44, 5.49, 18.09], [2.96, 4.59, 18.99], [4.44, 8.32, 19.9], [2.96, 6.02, 20.42], [4.44, 6.85, 21.3], [2.95, 7.89, 22.19], [4.43, 5.69, 22.78], [2.95, 4.51, 23.56], [4.44, 8.53, 24.51], [5.91, 1.71, 6.58], [7.39, 2.21, 7.55], [5.92, 3.41, 8.34], [7.39, 1.0, 8.92], [5.91, 9.14, 9.8], [7.39, 3.74, 10.69], [5.92, 1.45, 11.2], [7.39, 2.29, 12.11], [5.91, 3.19, 13.01], [7.39, 0.9, 13.5], [5.91, 0.0, 14.4], [7.39, 3.69, 15.3], [5.91, 1.4, 15.8], [7.39, 2.29, 16.7], [5.91, 3.19, 17.59], [7.39, 0.9, 18.09], [5.91, 0.0, 18.99], [7.39, 3.73, 19.91], [5.91, 1.44, 20.43], [7.39, 2.27, 21.3], [5.92, 3.31, 22.21], [7.4, 1.1, 22.77], [5.9, 9.09, 23.54], [7.4, 4.06, 24.57], [5.91, 6.3, 6.58], [7.39, 6.8, 7.55], [5.92, 8.0, 8.34], [7.39, 5.59, 8.92], [5.91, 4.55, 9.8], [7.39, 8.33, 10.69], [5.92, 6.04, 11.2], [7.39, 6.88, 12.11], [5.91, 7.78, 13.01], [7.39, 5.49, 13.5], [5.91, 4.59, 14.4], [7.39, 8.28, 15.3], [5.91, 5.98, 15.8], [7.39, 6.88, 16.7], [5.91, 7.78, 17.59], [7.39, 5.49, 18.09], [5.91, 4.59, 18.99], [7.39, 8.32, 19.91], [5.91, 6.02, 20.42], [7.4, 6.87, 21.29], [5.92, 7.89, 22.18], [7.39, 5.7, 22.76], [5.92, 4.54, 23.56], [7.39, 8.62, 24.56], [7.97, 2.0, 44.61], [7.09, 8.42, 44.57], [7.98, 2.0, 42.65], [6.2, 1.08, 42.63], [8.87, 0.17, 42.63], [7.09, 8.42, 40.72], [7.98, 2.0, 40.65], [7.09, 8.42, 37.96], [7.98, 2.0, 37.91], [7.09, 8.42, 35.97], [8.87, 0.16, 35.97], [6.2, 1.08, 35.97], [7.98, 2.0, 34.03], [7.09, 8.42, 33.98], [7.98, 2.0, 31.26], [7.09, 8.42, 31.2], [7.97, 1.99, 29.25], [6.21, 1.08, 29.32], [8.87, 0.15, 29.29], [7.1, 8.4, 27.26], [6.18, 5.71, 27.28], [0.88, 7.5, 44.61], [8.86, 4.75, 44.57], [0.88, 7.5, 42.65], [7.98, 6.59, 42.63], [1.77, 5.67, 42.63], [8.86, 4.75, 40.72], [0.88, 7.5, 40.65], [8.87, 4.75, 37.96], [0.88, 7.5, 37.91], [8.87, 4.75, 35.97], [1.77, 5.67, 35.97], [7.98, 6.59, 35.97], [0.88, 7.5, 34.03], [8.87, 4.75, 33.98], [0.88, 7.49, 31.27], [8.86, 4.74, 31.19], [0.88, 7.47, 29.27], [7.97, 6.57, 29.3], [1.77, 5.66, 29.31], [0.0, 4.65, 27.19], [7.99, 1.94, 27.3], [4.42, 0.16, 44.61], [3.54, 6.58, 44.57], [4.43, 0.16, 42.65], [2.65, 8.42, 42.63], [5.32, 7.51, 42.63], [3.54, 6.58, 40.72], [4.43, 0.16, 40.65], [3.54, 6.59, 37.96], [4.43, 0.16, 37.91], [3.54, 6.59, 35.97], [5.32, 7.5, 35.97], [2.65, 8.42, 35.97], [4.43, 0.16, 34.03], [3.54, 6.59, 33.98], [4.43, 0.17, 31.27], [3.55, 6.59, 31.19], [4.44, 0.2, 29.27], [2.66, 8.42, 29.28], [5.31, 7.52, 29.27], [3.56, 6.68, 27.19], [2.67, 3.84, 27.36], [6.2, 5.67, 44.61], [5.31, 2.91, 44.57], [6.2, 5.67, 42.65], [4.43, 4.75, 42.63], [7.1, 3.84, 42.63], [5.31, 2.91, 40.72], [6.2, 5.67, 40.65], [5.32, 2.92, 37.96], [6.2, 5.67, 37.91], [5.32, 2.92, 35.97], [7.09, 3.83, 35.97], [4.43, 4.75, 35.97], [6.2, 5.67, 34.03], [5.32, 2.92, 33.98], [6.2, 5.67, 31.26], [5.33, 2.93, 31.19], [6.2, 5.67, 29.25], [4.44, 4.76, 29.29], [7.09, 3.83, 29.25], [5.32, 3.0, 27.14], [4.43, 0.25, 27.35], [2.65, 3.83, 44.61], [1.77, 1.08, 44.57], [2.65, 3.83, 42.65], [0.88, 2.92, 42.63], [3.55, 2.0, 42.63], [1.76, 1.08, 40.72], [2.65, 3.83, 40.65], [1.77, 1.08, 37.96], [2.66, 3.83, 37.91], [1.77, 1.08, 35.97], [3.54, 2.0, 35.97], [0.88, 2.92, 35.97], [2.66, 3.83, 34.03], [1.77, 1.08, 33.98], [2.66, 3.84, 31.27], [1.76, 1.08, 31.19], [2.66, 3.84, 29.27], [0.88, 2.9, 29.28], [3.54, 2.01, 29.32], [1.75, 1.04, 27.25], [0.87, 7.42, 27.35]], "largest_force_eV_per_A": 0.037}, "notes_on_the_results": {"warnings": ["The slab of TiO₂ carries a field, by which its levels are put 0.12 eV lower at the interface than in its middle. The values are less sure for that.", "In r²SCAN's narrower gaps the two crystals' bands overlap, so charge that passes between them may make the offsets too small."]}, "run_times": ["structure search with the learned potential PET-MAD and D3 (249 atoms): 381 s on 16 vCPUs (AMD EPYC).", "r²SCAN+rVV10 potentials and edges of a bulk crystal in our DFT code, 2 runs (6 to 7 atoms): 4 to 5 s each on 16 vCPUs (AMD EPYC).", "HSE06 band edges of a bulk crystal in our DFT code, 2 runs (6 to 7 atoms): 6 to 7 s each on 16 vCPUs (AMD EPYC).", "r²SCAN+rVV10 relaxation of a slab in our DFT code, 3 runs (105 to 249 atoms): 34 to 696 s each on 16 vCPUs (Intel Xeon).", "r²SCAN+rVV10 single point of a slab in our DFT code, 3 runs (105 to 249 atoms): 33 to 312 s each on 16 vCPUs (Intel Xeon)."]}